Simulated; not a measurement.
{"material": "R-3 MgPSe₃(0001) on P-6m2 InSe(0001)", "family": "junctions of semiconductors and insulators", "design": {"substrate": "InSe P-6m2", "film": "MgPSe3", "fit": 1}, "method": "One abrupt interface between two stoichiometric slabs in vacuum, at 0 K, with the film strained to the substrate. Indices are on the axes of each space group's standard setting. Each crystal was relaxed beforehand in r²SCAN+rVV10 in VASP. The learned potential PET-MAD ranked its faces and endings, and with D3 chose the arrangement, and but for magnetic metals and some other magnets set the film's thinning and inner displacements and each slab's far face, which DFT holds as they are. r²SCAN+rVV10 in our DFT code (PAW, 480 eV, dipole correction) relaxed up to 6 Å on each side of the interface, and the same atoms of each slab alone, for up to three pairs of endings. The values are those of the pair with the highest work of separation less the cost of its two cuts, which is the potential's less what the bare slabs gain in DFT. Band edges are those of the unstrained bulk crystals in HSE06, plus any spin–orbit shift from r²SCAN in VASP, lined up by the atoms' potentials in each slab's middle, and followed to the interface along any field there.", "check_against_measurements": {"summary": "The valence offsets were compared with published measurements on 103 pairs, whatever face was measured, and the conduction offsets on 40, many of them derived from measured gaps. They were 0.91 and 0.93 eV off (root mean square). Half of the valence offsets were within 0.38 eV, but 19 missed by over 1 eV, and the worst by 3.9 eV. Sorted afterwards, those with a face that is said to be made neutral by a partly filled plane, or with a warning of a field, did no better than predicting no change, and those with a gap of over 6 eV were about 1.2 eV off. The work and the dipole are unchecked. About a fifth of the library was added after this comparison: most of its magnets, ordered alloys and semimetals, every crystal of over 24 atoms, and those with Pr, Nd or a noble gas.", "properties": {"valence offset": {"bar": "missed, with a mean error in a change of 0.92 eV, against a bar of 0.35 and 1.76 for predicting no change", "least_change_taken_as_resolved": "0.95 eV"}, "conduction offset": {"bar": "missed, with a mean error in a change of 0.70 eV, against a bar of 0.35 and 1.42 for predicting no change", "least_change_taken_as_resolved": "0.95 eV"}}}, "known_limit": "Our DFT code often warns that a k-mesh, which is shifted off Γ, lacks the crystal's symmetry. For 107 bulk crystals with that warning, the HSE06 gaps were within 0.1 eV of VASP's. Its effect on the slabs is untested.", "warnings": ["Nothing tests how far the two crystals would react in time, or whether this interface could be grown. Other faces, endings or oxygen contents can give very different values."], "substrate": {"formula": "InSe", "space_group": "P-6m2", "lattice_lengths_A": [4.026, 4.026, 16.891], "face": "(0001)", "cells_in_the_ending": 1, "outer_planes_before_relaxing": "Se, In at 1.3 Å", "on_the_relaxed_bare_face": "each element's outermost atom lies at a depth of 0.0 Å for Se and 1.3 Å for In", "hse06_gap_eV": 1.1, "r2scan_rvv10_gap_without_spin_orbit_coupling_eV": 0.79, "spin_orbit_coupling_included": true, "bare_ionisation_energy_eV": 5.66, "bare_electron_affinity_eV": 4.56}, "film": {"formula": "MgPSe3", "space_group": "R-3", "lattice_lengths_A": [6.392, 6.392, 20.19], "face": "(0001)", "cells_in_the_ending": 1, "outer_planes_before_relaxing": "Se₃, P at 0.6 Å, Mg₂ at 1.7 Å, P at 2.8 Å", "on_the_relaxed_bare_face": "each element's outermost atom lies at a depth of 0.0 Å for Se, 0.6 Å for P and 1.7 Å for Mg", "note": "The lattice lengths are the unstrained crystal's, and the bare levels the strained film's.", "hse06_gap_eV": 3.0, "r2scan_rvv10_gap_without_spin_orbit_coupling_eV": 2.45, "spin_orbit_coupling_included": true, "bare_ionisation_energy_eV": 6.45, "bare_electron_affinity_eV": 3.44}, "fit": "3 cells of MgPSe₃(0001) on 7 of InSe(0001), with [1-100] along [5-4-10], in 98.3 Å² and 202 atoms; the film is strained by −3.8% and −3.8% in the plane and +2.6% along its normal", "values": {"valence_offset_eV": -0.85, "conduction_offset_eV": 1.05, "work_of_separation_J_per_m2": 0.22, "shortest_distance_across_A": 3.62, "interface_dipole_eV": -0.07, "alignment": "straddling (type I), with the lower conduction edge in InSe and the higher valence edge in InSe"}, "standard_errors": {}, "definitions": {"valence_offset_eV": "The film's valence edge less the substrate's.", "conduction_offset_eV": "The film's conduction edge less the substrate's.", "work_of_separation_J_per_m2": "The energy to part the interface into two relaxed slabs, with the film still strained.", "shortest_distance_across_A": "The shortest distance between an atom of the substrate and one of the film.", "interface_dipole_eV": "How far joining raises the film's levels against the substrate's, from where a common vacuum level puts them."}, "search": ["the learned potential PET-MAD, with D3's dispersion, relaxed 32 placings, and has a work of separation of 0.24 J/m² for this one", "InSe ends, before relaxing and in one cell of its face, in Se, In at 1.3 Å", "MgPSe₃ ends, before relaxing and in one cell of its face, in Se₃, P at 0.6 Å, Mg₂ at 1.7 Å, P at 2.8 Å"], "other_endings": [], "bonding": "shortest distance across 3.62 Å (Se–Se, the film's atom first); contacts within 1.17 times their covalent radii and 0.7 Å of both atoms' shortest: none", "structure": {"cell_A": [[-2.013, 10.46, 0.0], [-8.052, -6.973, 0.0], [0.0, 0.0, 64.8]], "symbols": "Se In In Se Se In In Se Se In In Se Se In In Se Se In In Se Se In In Se Se In In Se Se In In Se Se In In Se Se In In Se Se In In Se Se In In Se Se In In Se Se In In Se Se In In Se Se In In Se Se In In Se Se In In Se Se In In Se Se In In Se Se In In Se Se In In Se Se In In Se Se In In Se Se In In Se Se In In Se Se In In Se Se In In Se Se Se Se P Mg Mg P Se Se Se Se Se Se P Mg Mg P Se Se Se Se Se Se P Mg Mg P Se Se Se Se Se Se P Mg Mg P Se Se Se Se Se Se P Mg Mg P Se Se Se Se Se Se P Mg Mg P Se Se Se Se Se Se P Mg Mg P Se Se Se Se Se Se P Mg Mg P Se Se Se Se Se Se P Mg Mg P Se Se Se", "substrate_atoms": 112, "positions_from_the_learned_potential_A": [[-6.03, -3.48, 6.72], [-6.03, -1.16, 7.99], [-6.04, -1.16, 10.78], [-6.04, -3.49, 12.04], [-4.03, -2.32, 15.17], [-6.04, -3.49, 16.43], [-6.04, -3.49, 19.22], [-4.03, -2.32, 20.49], [-6.04, -3.49, 23.61], [-6.04, -1.16, 24.88], [-6.04, -1.16, 27.67], [-6.04, -3.49, 28.93], [-4.03, -2.32, 32.06], [-6.04, -3.48, 33.32], [-6.05, -3.48, 36.11], [-4.03, -2.33, 37.39], [-8.05, 0.01, 6.72], [-8.05, 2.33, 7.99], [-8.05, 2.32, 10.78], [-8.05, -0.0, 12.04], [-6.04, 1.16, 15.17], [-8.05, -0.0, 16.43], [-8.05, -0.0, 19.22], [-6.04, 1.16, 20.49], [-8.05, -0.0, 23.61], [-8.05, 2.32, 24.88], [-8.05, 2.32, 27.67], [-8.05, -0.0, 28.93], [-6.04, 1.16, 32.06], [-8.05, -0.0, 33.33], [-8.04, -0.01, 36.12], [-6.03, 1.16, 37.39], [-4.02, 0.01, 6.72], [-4.02, 2.33, 7.99], [-4.03, 2.32, 10.78], [-4.03, -0.0, 12.04], [-2.01, 1.16, 15.17], [-4.03, -0.0, 16.43], [-4.03, -0.0, 19.22], [-2.01, 1.16, 20.49], [-4.03, -0.0, 23.61], [-4.03, 2.32, 24.88], [-4.03, 2.32, 27.67], [-4.03, -0.0, 28.93], [-2.01, 1.16, 32.06], [-4.03, -0.0, 33.32], [-4.04, -0.01, 36.11], [-2.02, 1.15, 37.37], [-6.03, 3.49, 6.72], [-6.03, 5.82, 7.99], [-6.04, 5.81, 10.78], [-6.04, 3.49, 12.04], [-4.03, 4.65, 15.17], [-6.04, 3.49, 16.43], [-6.04, 3.49, 19.22], [-4.03, 4.65, 20.49], [-6.04, 3.49, 23.61], [-6.04, 5.81, 24.88], [-6.04, 5.81, 27.67], [-6.04, 3.49, 28.93], [-4.03, 4.65, 32.06], [-6.04, 3.49, 33.33], [-6.03, 3.48, 36.12], [-4.03, 4.65, 37.4], [-8.05, -6.97, 6.72], [-8.05, -4.64, 7.99], [-8.05, -4.65, 10.78], [0.0, 0.0, 12.04], [-8.05, 4.65, 15.17], [0.0, 0.0, 16.43], [0.0, 0.0, 19.22], [-8.05, 4.65, 20.49], [0.0, 0.0, 23.61], [-8.05, -4.65, 24.88], [-8.05, -4.65, 27.67], [0.0, 0.0, 28.93], [-8.05, 4.65, 32.06], [-0.0, 0.0, 33.32], [-2.02, 10.45, 36.11], [-8.06, 4.65, 37.36], [-2.01, 3.49, 6.72], [-2.01, 5.82, 7.99], [-2.01, 5.81, 10.78], [-2.01, 3.49, 12.04], [-8.05, -2.32, 15.17], [-2.01, 3.49, 16.43], [-2.01, 3.49, 19.22], [-8.05, -2.32, 20.49], [-2.01, 3.49, 23.61], [-2.01, 5.81, 24.88], [-2.01, 5.81, 27.67], [-2.01, 3.49, 28.93], [-8.05, -2.32, 32.06], [-2.01, 3.49, 33.33], [-2.02, 3.48, 36.13], [-8.06, -2.33, 37.39], [-4.02, 6.98, 6.72], [-2.01, -1.16, 7.99], [-2.01, -1.16, 10.78], [-4.03, 6.97, 12.04], [-2.01, 8.14, 15.17], [-4.03, 6.97, 16.43], [-4.03, 6.97, 19.22], [-2.01, 8.14, 20.49], [-4.03, 6.97, 23.61], [-2.01, -1.16, 24.88], [-2.01, -1.16, 27.67], [-4.03, 6.97, 28.93], [-2.01, 8.14, 32.06], [-4.03, 6.97, 33.33], [-4.04, 6.96, 36.12], [-2.01, 8.12, 37.37], [-8.58, 2.15, 58.08], [-1.92, -0.16, 58.08], [-7.25, -4.78, 58.08], [-7.93, -6.74, 57.44], [-5.25, -4.41, 56.33], [-8.6, -3.25, 56.32], [-7.93, -6.74, 55.21], [-1.24, 1.8, 54.57], [-7.9, 4.12, 54.57], [-2.57, 8.73, 54.57], [-7.24, -4.82, 51.22], [-4.6, -2.48, 51.22], [-5.91, 4.52, 51.22], [-8.6, -3.25, 50.58], [-7.93, -6.74, 49.47], [-5.25, -4.41, 49.46], [-6.59, 2.56, 48.35], [-7.95, 4.13, 47.71], [-2.54, 8.77, 47.71], [-1.23, 1.76, 47.71], [-5.9, 4.48, 44.37], [-7.29, -4.79, 44.37], [-4.58, -2.44, 44.36], [-5.25, -4.41, 43.73], [-6.59, 2.55, 42.62], [-7.94, -6.73, 42.65], [-5.25, -4.42, 41.5], [-6.61, -2.86, 40.84], [-5.23, 6.42, 40.85], [-7.95, 4.06, 40.9], [-2.54, 3.31, 58.08], [-5.95, 4.49, 58.08], [-3.23, 6.84, 58.08], [-3.91, 4.88, 57.44], [-9.28, 0.23, 56.33], [-2.56, -2.09, 56.32], [-3.91, 4.88, 55.21], [-5.27, 6.45, 54.57], [-1.86, 5.28, 54.57], [-4.58, 2.92, 54.57], [-3.22, 6.8, 51.22], [-8.63, 2.16, 51.22], [-7.92, -1.29, 51.22], [-2.56, -2.09, 50.58], [-3.9, 4.88, 49.47], [-9.27, 0.24, 49.46], [-8.6, -3.25, 48.35], [-1.91, 5.29, 47.71], [-4.55, 2.95, 47.71], [-5.25, 6.41, 47.71], [-7.91, -1.34, 44.35], [-3.27, 6.81, 44.36], [-8.6, 2.19, 44.38], [-9.28, 0.23, 43.73], [-8.61, -3.24, 42.61], [-3.91, 4.88, 42.61], [-9.29, 0.24, 41.5], [-2.6, 8.8, 40.89], [-7.26, 0.63, 40.84], [-1.92, 5.25, 40.85], [-4.55, -2.5, 58.08], [-7.96, -1.32, 58.08], [-5.24, 1.03, 58.08], [-5.92, -0.93, 57.44], [-3.24, 1.4, 56.33], [-6.59, 2.56, 56.32], [-5.92, -0.93, 55.21], [-7.28, 0.64, 54.57], [-3.88, -0.53, 54.57], [-6.59, -2.89, 54.57], [-5.23, 0.99, 51.22], [-2.59, 3.33, 51.22], [-1.88, -0.12, 51.22], [-6.59, 2.56, 50.58], [-5.92, -0.93, 49.47], [-3.23, 1.4, 49.46], [-2.56, -2.09, 48.35], [-3.92, -0.52, 47.71], [-6.56, -2.86, 47.71], [-7.27, 0.59, 47.71], [-1.89, -0.18, 44.37], [-5.28, 0.99, 44.35], [-2.57, 3.36, 44.36], [-3.24, 1.39, 43.72], [-2.58, -2.09, 42.61], [-5.93, -0.93, 42.59], [-3.24, 1.4, 41.49], [-4.6, 2.96, 40.84], [-1.18, 1.8, 40.88], [-3.91, -0.56, 40.83]], "relaxed_positions_A": [[-6.03, -3.48, 6.72], [-6.03, -1.16, 7.99], [-6.04, -1.16, 10.78], [-6.04, -3.49, 12.04], [-4.03, -2.32, 15.17], [-6.04, -3.49, 16.43], [-6.04, -3.49, 19.22], [-4.03, -2.32, 20.49], [-6.04, -3.49, 23.61], [-6.04, -1.16, 24.88], [-6.04, -1.16, 27.67], [-6.04, -3.49, 28.93], [-4.03, -2.32, 32.06], [-6.04, -3.48, 33.32], [-6.04, -3.47, 36.1], [-4.03, -2.33, 37.38], [-8.05, 0.01, 6.72], [-8.05, 2.33, 7.99], [-8.05, 2.32, 10.78], [-8.05, 0.0, 12.04], [-6.04, 1.16, 15.17], [-8.05, 0.0, 16.43], [-8.05, 0.0, 19.22], [-6.04, 1.16, 20.49], [-8.05, 0.0, 23.61], [-8.05, 2.32, 24.88], [-8.05, 2.32, 27.67], [-8.05, 0.0, 28.93], [-6.04, 1.16, 32.06], [-8.05, -0.0, 33.32], [-8.04, -0.01, 36.1], [-6.03, 1.16, 37.37], [-4.02, 0.01, 6.72], [-4.02, 2.33, 7.99], [-4.03, 2.32, 10.78], [-4.03, 0.0, 12.04], [-2.01, 1.16, 15.17], [-4.03, 0.0, 16.43], [-4.03, 0.0, 19.22], [-2.01, 1.16, 20.49], [-4.03, 0.0, 23.61], [-4.03, 2.32, 24.88], [-4.03, 2.32, 27.67], [-4.03, 0.0, 28.93], [-2.01, 1.16, 32.06], [-4.03, -0.0, 33.32], [-4.03, -0.01, 36.1], [-2.03, 1.15, 37.36], [-6.03, 3.49, 6.72], [-6.03, 5.82, 7.99], [-6.04, 5.81, 10.78], [-6.04, 3.49, 12.04], [-4.03, 4.65, 15.17], [-6.04, 3.49, 16.43], [-6.04, 3.49, 19.22], [-4.03, 4.65, 20.49], [-6.04, 3.49, 23.61], [-6.04, 5.81, 24.88], [-6.04, 5.81, 27.67], [-6.04, 3.49, 28.93], [-4.03, 4.65, 32.06], [-6.04, 3.49, 33.32], [-6.03, 3.49, 36.11], [-4.03, 4.65, 37.39], [-8.05, -6.97, 6.72], [-8.05, -4.64, 7.99], [-8.05, -4.65, 10.78], [0.0, 0.0, 12.04], [-8.05, 4.65, 15.17], [0.0, 0.0, 16.43], [0.0, 0.0, 19.22], [-8.05, 4.65, 20.49], [0.0, 0.0, 23.61], [-8.05, -4.65, 24.88], [-8.05, -4.65, 27.67], [0.0, 0.0, 28.93], [-8.05, 4.65, 32.06], [-0.0, -0.0, 33.32], [-2.02, 10.45, 36.1], [-8.06, 4.66, 37.34], [-2.01, 3.49, 6.72], [-2.01, 5.82, 7.99], [-2.01, 5.81, 10.78], [-2.01, 3.49, 12.04], [-8.05, -2.32, 15.17], [-2.01, 3.49, 16.43], [-2.01, 3.49, 19.22], [-8.05, -2.32, 20.49], [-2.01, 3.49, 23.61], [-2.01, 5.81, 24.88], [-2.01, 5.81, 27.67], [-2.01, 3.49, 28.93], [-8.05, -2.32, 32.06], [-2.01, 3.49, 33.32], [-2.02, 3.49, 36.11], [-8.06, -2.33, 37.38], [-4.02, 6.98, 6.72], [-2.01, -1.16, 7.99], [-2.01, -1.16, 10.78], [-4.03, 6.97, 12.04], [-2.01, 8.14, 15.17], [-4.03, 6.97, 16.43], [-4.03, 6.97, 19.22], [-2.01, 8.14, 20.49], [-4.03, 6.97, 23.61], [-2.01, -1.16, 24.88], [-2.01, -1.16, 27.67], [-4.03, 6.97, 28.93], [-2.01, 8.14, 32.06], [-4.03, 6.97, 33.32], [-4.03, 6.97, 36.11], [-2.0, 8.12, 37.36], [-8.59, 2.15, 58.11], [-1.93, -0.16, 58.11], [-7.26, -4.78, 58.11], [-7.94, -6.74, 57.47], [-5.26, -4.41, 56.36], [-8.61, -3.25, 56.35], [-7.94, -6.74, 55.24], [-1.25, 1.8, 54.6], [-7.91, 4.12, 54.6], [-2.57, 8.73, 54.6], [-7.25, -4.82, 51.25], [-4.61, -2.48, 51.25], [-5.91, 4.53, 51.25], [-8.6, -3.25, 50.61], [-7.94, -6.74, 49.5], [-5.25, -4.41, 49.49], [-6.59, 2.56, 48.38], [-7.96, 4.13, 47.74], [-2.54, 8.77, 47.74], [-1.23, 1.76, 47.74], [-5.9, 4.48, 44.38], [-7.29, -4.8, 44.39], [-4.58, -2.44, 44.36], [-5.25, -4.41, 43.74], [-6.59, 2.55, 42.63], [-7.94, -6.73, 42.66], [-5.25, -4.43, 41.51], [-6.61, -2.86, 40.84], [-5.23, 6.43, 40.86], [-7.95, 4.06, 40.91], [-2.55, 3.32, 58.11], [-5.95, 4.49, 58.11], [-3.23, 6.84, 58.11], [-3.91, 4.88, 57.47], [-9.28, 0.24, 56.36], [-2.57, -2.09, 56.35], [-3.91, 4.88, 55.24], [-5.28, 6.45, 54.6], [-1.87, 5.28, 54.6], [-4.59, 2.92, 54.6], [-3.22, 6.8, 51.25], [-8.63, 2.17, 51.25], [-7.93, -1.29, 51.25], [-2.57, -2.09, 50.61], [-3.91, 4.88, 49.5], [-9.28, 0.24, 49.49], [-8.61, -3.25, 48.38], [-1.92, 5.29, 47.74], [-4.55, 2.96, 47.74], [-5.26, 6.41, 47.74], [-7.91, -1.34, 44.36], [-3.27, 6.8, 44.38], [-8.6, 2.19, 44.39], [-9.28, 0.24, 43.74], [-8.61, -3.24, 42.62], [-3.92, 4.88, 42.61], [-9.29, 0.24, 41.5], [-2.6, 8.8, 40.9], [-7.26, 0.63, 40.85], [-1.92, 5.25, 40.85], [-4.56, -2.5, 58.11], [-7.96, -1.32, 58.11], [-5.24, 1.03, 58.11], [-5.93, -0.93, 57.47], [-3.24, 1.4, 56.36], [-6.59, 2.56, 56.35], [-5.92, -0.93, 55.24], [-7.29, 0.64, 54.6], [-3.88, -0.53, 54.6], [-6.6, -2.89, 54.6], [-5.23, 0.99, 51.25], [-2.59, 3.33, 51.25], [-1.89, -0.12, 51.25], [-6.59, 2.56, 50.61], [-5.92, -0.93, 49.5], [-3.24, 1.4, 49.49], [-2.57, -2.09, 48.38], [-3.93, -0.52, 47.74], [-6.57, -2.86, 47.74], [-7.27, 0.6, 47.74], [-1.89, -0.18, 44.38], [-5.28, 0.99, 44.36], [-2.57, 3.37, 44.37], [-3.24, 1.4, 43.73], [-2.58, -2.09, 42.62], [-5.93, -0.93, 42.59], [-3.23, 1.39, 41.5], [-4.6, 2.96, 40.86], [-1.18, 1.8, 40.89], [-3.91, -0.57, 40.84]], "largest_force_eV_per_A": 0.019}, "run_times": ["structure search with the learned potential PET-MAD and D3 (202 atoms): 227 s on 16 vCPUs (AMD EPYC).", "r²SCAN+rVV10 potentials and edges of a bulk crystal in our DFT code, 2 runs (8 to 10 atoms): 7 s each on 16 vCPUs (AMD EPYC).", "HSE06 band edges of a bulk crystal in our DFT code, 2 runs (8 to 10 atoms): 10 to 19 s each on 16 vCPUs (AMD EPYC, Intel Xeon).", "r²SCAN+rVV10 relaxation of a slab in our DFT code, 3 runs (90 to 202 atoms): 64 to 288 s each on 16 vCPUs (AMD EPYC, Intel Xeon).", "r²SCAN+rVV10 single point of a slab in our DFT code, 3 runs (90 to 202 atoms): 49 to 295 s each on 16 vCPUs (Intel Xeon)."]}